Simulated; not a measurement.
{"series": "Single impacts of an atom at 25 eV on a rearranged form of amorphous SiO₂ with F, along the normal, aimed at a point 0.1 Å from the highest Si atom", "what_changes": "the projectile", "about": "These values are gathered from the members' own records, and the series may have further members that aren't given here. A pair of members is compared in the methods that have both. The methods disagree on it if two put it in opposite orders, each by more than any stated margin, and it's otherwise too close to tell if one is within that margin. Signs are counted likewise. A percentage is null where the mean size is within the margin. Agreement between methods doesn't show that they're right.", "quantities": [{"quantity": "the share of its energy that the projectile takes away, in %", "methods_and_checks": ["Each value is from one trajectory of a neutral atom into a slab at rest, by Born–Oppenheimer dynamics in VASP in the functional that is named. It hasn't been checked against measurements. The periodic cells are small, which can change what leaves and the damage. Such cells were tested against much larger ones with Ar, on a learned potential. Where either cell lost an atom off its top, both lost as many in about 70%. The counts of broken bonds differed by 28% of their mean. Bonds are judged by distance."], "members": [{"member": "H", "note": "In r²SCAN: The H is reflected, and keeps 22.79 eV (91.2% of its energy). Nothing else leaves within 71 fs. No bond is left broken or new.", "r²SCAN": 91.2}, {"member": "O", "note": "In r²SCAN: The O is reflected, and keeps 5.49 eV (22.0% of its energy). Nothing else leaves within 131 fs. The computing time ran out before the impact was over, so the slab wasn't relaxed. The run in r²SCAN was stopped early, at 131 fs. Its own record lists a doubt.", "r²SCAN": 22.0}, {"member": "F", "note": "In r²SCAN: The F hasn't left by the end, when it's 0.1 Å above the host's top, with 1.2 eV of kinetic energy. It's hardly moving along the normal. It's then within a bond's length of 1 Si and 1 O. Nothing leaves within 163 fs. The computing time ran out before the impact was over, so the slab wasn't relaxed. The run in r²SCAN was stopped early, at 163 fs. Its own record lists a doubt."}, {"member": "Cl", "note": "In r²SCAN: The Cl hasn't left by the end, when it's 1.1 Å above the host's top, with 0.4 eV of kinetic energy. It's going up, with 0.2 eV along the normal. It's then within a bond's length of 1 Si. Nothing leaves within 282 fs. The computing time ran out before the impact was over, so the slab wasn't relaxed. The run in r²SCAN was stopped early, at 282 fs. Its own record lists a doubt."}, {"member": "Ar", "note": "In r²SCAN: The Ar is reflected, and keeps 2.89 eV (11.6% of its energy). Nothing else leaves within 208 fs. Once relaxed, atoms of the slab that have moved by over 1 Å: 1 Si and 1 F (the deepest began 0.4 Å beneath the host's top). The furthest move is 7.00 Å. Bonds between its remaining atoms that are broken: 1 Si–F. New ones: 1 Si–F and 1 Si–O (1.65 to 1.81 Å).", "r²SCAN": 11.6}, {"member": "Kr", "note": "In r²SCAN: The Kr is reflected, and keeps 0.54 eV (2.1% of its energy). Nothing else leaves within 468 fs. Once relaxed, atoms of the slab that have moved by over 1 Å: 1 Si, 3 O and 2 F (the deepest began 2.0 Å beneath the host's top). The furthest move is 7.35 Å. Bonds between its remaining atoms that are broken: 1 Si–F. New ones: 1 Si–F and 1 Si–O (1.66 to 1.77 Å). Its own record lists a doubt.", "r²SCAN": 2.1}, {"member": "Xe", "note": "In r²SCAN: The Xe is reflected, and keeps 0.53 eV (2.1% of its energy). Nothing else leaves within 572 fs. Once relaxed, atoms of the slab that have moved by over 1 Å: 1 Si, 4 O and 1 F (the deepest began 4.6 Å beneath the host's top). The furthest move is 3.24 Å. Bonds between its remaining atoms that are broken: 1 Si–O. New ones: 2 Si–O (1.80 to 1.84 Å). Its own record lists a doubt.", "r²SCAN": 2.1}]}, {"quantity": "the projectile's greatest depth beneath the host's highest atom, in Å", "methods_and_checks": ["Each value is from one trajectory of a neutral atom into a slab at rest, by Born–Oppenheimer dynamics in VASP in the functional that is named. It hasn't been checked against measurements."], "members": [{"member": "H", "r²SCAN": -0.26}, {"member": "O", "note": "The run in r²SCAN was stopped early, at 131 fs. Its own record lists a doubt.", "r²SCAN": -0.62}, {"member": "F", "note": "The run in r²SCAN was stopped early, at 163 fs. Its own record lists a doubt."}, {"member": "Cl", "note": "The run in r²SCAN was stopped early, at 282 fs. Its own record lists a doubt.", "r²SCAN": -0.46}, {"member": "Ar", "r²SCAN": -0.96}, {"member": "Kr", "note": "Its own record lists a doubt.", "r²SCAN": -0.73}, {"member": "Xe", "note": "Its own record lists a doubt.", "r²SCAN": -0.06}]}, {"quantity": "the greatest kinetic energy of any of the slab's atoms, in eV", "methods_and_checks": ["Each value is from one trajectory of a neutral atom into a slab at rest, by Born–Oppenheimer dynamics in VASP in the functional that is named. It hasn't been checked against measurements."], "members": [{"member": "H", "r²SCAN": 1.69}, {"member": "O", "note": "The run in r²SCAN was stopped early, at 131 fs. Its own record lists a doubt.", "r²SCAN": 6.12}, {"member": "F", "note": "The run in r²SCAN was stopped early, at 163 fs. Its own record lists a doubt."}, {"member": "Cl", "note": "The run in r²SCAN was stopped early, at 282 fs. Its own record lists a doubt.", "r²SCAN": 10.36}, {"member": "Ar", "r²SCAN": 10.95}, {"member": "Kr", "note": "Its own record lists a doubt.", "r²SCAN": 7.85}, {"member": "Xe", "note": "Its own record lists a doubt.", "r²SCAN": 5.62}]}, {"quantity": "the potential energy at the step with the greatest force on the projectile, in eV", "methods_and_checks": ["Single points in VASP on structures from one r²SCAN trajectory for each member, counted from the slab at rest and the projectile far away. All the methods share those structures, and what an impact leaves is partly chance, so their agreement doesn't make a jump between members a trend. No such energy has been checked against a measurement."], "members": [{"member": "H", "r²SCAN": 18.68, "r²SCAN+rVV10": 18.67, "PBEsol": 18.47, "RPBE": 18.85}, {"member": "O", "note": "The run in r²SCAN was stopped early, at 131 fs. Its own record lists a doubt.", "r²SCAN": 10.28, "r²SCAN+rVV10": 10.21, "PBEsol": 9.3, "RPBE": 10.48}, {"member": "F", "note": "The run in r²SCAN was stopped early, at 163 fs. Its own record lists a doubt."}, {"member": "Cl", "note": "The run in r²SCAN was stopped early, at 282 fs. Its own record lists a doubt.", "r²SCAN": 8.5, "r²SCAN+rVV10": 8.39, "PBEsol": 7.79, "RPBE": 8.74}, {"member": "Ar", "r²SCAN": 7.09, "r²SCAN+rVV10": 7.0, "PBEsol": 6.65, "RPBE": 7.38}, {"member": "Kr", "note": "Its own record lists a doubt.", "r²SCAN": 11.06, "r²SCAN+rVV10": 10.92, "PBEsol": 10.51, "RPBE": 11.4}, {"member": "Xe", "note": "Its own record lists a doubt.", "r²SCAN": 10.8, "r²SCAN+rVV10": 10.62, "PBEsol": 10.14, "RPBE": 11.06}], "agreement": {"margin": 0.2, "all methods": {"on_each_member's_sign": {"agree": 6, "disagree": 0}, "on_each_pair's_order": {"agree": 15, "disagree": 0}}, "r²SCAN+rVV10 against r²SCAN": {"on_each_member's_sign": {"agree": 6, "disagree": 0}, "on_each_pair's_order": {"agree": 15, "disagree": 0}, "mean_difference": -0.1, "mean_absolute_difference_as_percent_of_the_mean_size": 0.9, "mean_absolute_difference_in_changes_between_members_as_percent_of_their_mean_size": 1.6}, "PBEsol against r²SCAN": {"on_each_member's_sign": {"agree": 6, "disagree": 0}, "on_each_pair's_order": {"agree": 15, "disagree": 0}, "mean_difference": -0.592, "mean_absolute_difference_as_percent_of_the_mean_size": 5.3, "mean_absolute_difference_in_changes_between_members_as_percent_of_their_mean_size": 7.2}, "RPBE against r²SCAN": {"on_each_member's_sign": {"agree": 6, "disagree": 0}, "on_each_pair's_order": {"agree": 15, "disagree": 0}, "mean_difference": 0.25, "mean_absolute_difference_as_percent_of_the_mean_size": 2.3, "mean_absolute_difference_in_changes_between_members_as_percent_of_their_mean_size": 1.7}}}, {"quantity": "the lasting energy of the relaxed slab and of all that left it, in eV", "methods_and_checks": ["Single points in VASP on structures from one r²SCAN trajectory for each member, counted from the slab at rest and the projectile far away. All the methods share those structures, and what an impact leaves is partly chance, so their agreement doesn't make a jump between members a trend. No such energy has been checked against a measurement. The periodic cells are small, which can change what leaves and the damage. Such cells were tested against much larger ones with Ar, on a learned potential. Where either cell lost an atom off its top, both lost as many in about 70%. The counts of broken bonds differed by 28% of their mean. Bonds are judged by distance."], "members": [{"member": "H", "note": "No bond is left broken or new."}, {"member": "O", "note": "The computing time ran out before the impact was over, so the slab wasn't relaxed. The run in r²SCAN was stopped early, at 131 fs. Its own record lists a doubt."}, {"member": "F", "note": "The computing time ran out before the impact was over, so the slab wasn't relaxed. The run in r²SCAN was stopped early, at 163 fs. Its own record lists a doubt."}, {"member": "Cl", "note": "The computing time ran out before the impact was over, so the slab wasn't relaxed. The run in r²SCAN was stopped early, at 282 fs. Its own record lists a doubt."}, {"member": "Ar", "r²SCAN": 3.4, "r²SCAN+rVV10": 3.35, "PBEsol": 3.05, "RPBE": 3.19}, {"member": "Kr", "note": "Its own record lists a doubt.", "r²SCAN": 5.54, "r²SCAN+rVV10": 5.36, "PBEsol": 5.14, "RPBE": 5.89}, {"member": "Xe", "note": "Its own record lists a doubt.", "r²SCAN": 5.32, "r²SCAN+rVV10": 5.26, "PBEsol": 4.8, "RPBE": 4.97}], "agreement": {"margin": 0.3, "all methods": {"on_each_member's_sign": {"agree": 3, "disagree": 0}, "on_each_pair's_order": {"agree": 2, "disagree": 0, "too_close_to_tell": 1}}, "r²SCAN+rVV10 against r²SCAN": {"on_each_member's_sign": {"agree": 3, "disagree": 0}, "on_each_pair's_order": {"agree": 2, "disagree": 0, "too_close_to_tell": 1}, "mean_difference": -0.0967, "mean_absolute_difference_as_percent_of_the_mean_size": 2.0, "mean_absolute_difference_in_changes_between_members_as_percent_of_their_mean_size": 6.1}, "PBEsol against r²SCAN": {"on_each_member's_sign": {"agree": 3, "disagree": 0}, "on_each_pair's_order": {"agree": 2, "disagree": 0, "too_close_to_tell": 1}, "mean_difference": -0.423, "mean_absolute_difference_as_percent_of_the_mean_size": 8.9, "mean_absolute_difference_in_changes_between_members_as_percent_of_their_mean_size": 7.9}, "RPBE against r²SCAN": {"on_each_member's_sign": {"agree": 3, "disagree": 0}, "on_each_pair's_order": {"agree": 2, "disagree": 0, "too_close_to_tell": 1}, "mean_difference": -0.07, "mean_absolute_difference_as_percent_of_the_mean_size": 6.4, "mean_absolute_difference_in_changes_between_members_as_percent_of_their_mean_size": 32.7}}}]}